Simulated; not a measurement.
{"title": "Ordered monolayers of R–SH (R = dodecyl) on bare Ta(110)", "method": "Plane-wave PAW DFT in VASP 6.6.1, at 0 K with no vibrations. rev-vdW-DF2 relaxed the structures, and r²SCAN+rVV10, optB88-vdW and BEEF-vdW are single points on those. The three vdW-DFs use VASP's recommended PAW datasets at 500 eV, and r²SCAN+rVV10 harder ones at 600 eV. The single points have real-space projectors, a dipole correction and on a metal a finer mesh of k-points than the relaxations. Smearing is Gaussian, of 0.15 eV on a metal and otherwise 0.03, and energies are extrapolated to none. At each density, rigid molecules with extended chains were packed from random starts, the learned potential PET-MAD-S with D3 relaxed and varied the best of those, and DFT relaxed the lowest few. The free molecule is the lowest of up to four conformers, with its chain extended.", "known_errors": "This kind of calculation missed our marks against measured monolayers, each of which was compared at its measured density, or else at the one with the lowest energy per molecule. For 33 layers the change of work function was off by 0.5 to 0.6 eV (69 to 87%, by the functional), mostly too negative, which is about as poor as guessing one value. Only 8 of those were measured from a clean face, and there rev-vdW-DF2 was off by 0.4 eV (56%). The tilts of 22 were off by 23° (109%), mostly too large. The thicknesses of 13 were off by 18%, and the densities of 18 by 19%, both mostly too small. The energies are unchecked. A second, harder search of 55 random layers found a packing over 0.1 eV lower for 3 of them, by up to 0.3 eV (16%). It moved their changes of work function, which depend strongly on the packing, by about 0.14 eV (12%) on average, and by up to 1.6 eV. Finer k-points moved 16 layers' energies by at most 0.02 eV (0.3% on average). The layer is a perfect crystal with at most three molecules in its cell, on a flat face. So small a cell can space the heads unevenly, which overstates a layer's crowding. A real layer has disordered chains, domains and pinholes, and may rebuild the face, as thiolates do on Cu, Ag and Au by binding adatoms. The search started from the stated form of the head, with acidic protons free to move, so another form may be lower. No barrier to forming the layer, or to its falling apart, was calculated. The energies leave out the entropy that a gas loses on binding, and any solvent, so they don't by themselves say which density forms. ", "face": {"name": "bare Ta(110)", "made": "The slab was cut from the bulk crystal, with 4 atomic layers. The lowest 2 are held at the bulk's places. It keeps the lattice constants of r²SCAN+rVV10, and was relaxed again in each layer's own cell."}, "molecule": {"formula": "C₁₂H₂₆S", "smiles": "SCCCCCCCCCCCC", "R": "dodecyl"}, "equation": "R–SH → RS* + ½ H₂", "notation": "* marks what is on the face, and a negative energy is downhill from the clean face and the gas. A tilt is from the face's normal, and the thickness runs from the clean face's highest atom to each molecule's highest, both other than H, and is averaged over the cell's molecules. The change of work function is that of the vacuum level over the face, against that under the slab.", "layers": [{"molecules_per_nm²": 5.21, "area_per_molecule_Å²": 19.2, "molecules_in_the_cell": 2, "k_points": "6×8", "energy_of_the_equation_per_molecule_eV": {"rev-vdW-DF2": -3.53, "r²SCAN+rVV10": -3.79, "optB88-vdW": -3.86, "BEEF-vdW": -2.98}, "energy_per_area_in_rev-vdW-DF2_eV_per_nm²": -18.4, "change_of_work_function_eV": {"rev-vdW-DF2": -2.39, "r²SCAN+rVV10": -2.57, "optB88-vdW": -2.34, "BEEF-vdW": -2.31}, "work_function_of_the_clean_slab_eV": {"rev-vdW-DF2": 5.06, "r²SCAN+rVV10": 5.02, "optB88-vdW": 4.99, "BEEF-vdW": 5.01}, "tilt_of_each_tail_degrees": [26, 26], "thickness_Å": 15.9, "gauche_bonds_within_the_cell's_tails": 0, "each_molecule's_bonds_to_the_face_Å": ["S–Ta 2.43, S–Ta 2.44, S–Ta 2.57, S–Ta 3.13", "S–Ta 2.51, S–Ta 2.52, S–Ta 2.56"], "packings_relaxed_with_the_potential": 80, "DFT's_other_packings_above_it_eV_per_molecule": [0.0, 0.01]}, {"molecules_per_nm²": 4.35, "area_per_molecule_Å²": 23.0, "molecules_in_the_cell": 1, "k_points": "8×10", "energy_of_the_equation_per_molecule_eV": {"rev-vdW-DF2": -3.68, "r²SCAN+rVV10": -3.96, "optB88-vdW": -3.98, "BEEF-vdW": -3.31}, "energy_per_area_in_rev-vdW-DF2_eV_per_nm²": -16.0, "change_of_work_function_eV": {"rev-vdW-DF2": -2.42, "r²SCAN+rVV10": -2.59, "optB88-vdW": -2.38, "BEEF-vdW": -2.33}, "work_function_of_the_clean_slab_eV": {"rev-vdW-DF2": 4.98, "r²SCAN+rVV10": 5.01, "optB88-vdW": 4.99, "BEEF-vdW": 5.01}, "tilt_of_each_tail_degrees": [37], "thickness_Å": 14.4, "gauche_bonds_within_the_cell's_tails": 0, "each_molecule's_bonds_to_the_face_Å": ["S–Ta 2.42, S–Ta 2.42, S–Ta 2.71, S–Ta 2.81"], "packings_relaxed_with_the_potential": 56, "DFT's_other_packings_above_it_eV_per_molecule": [0.0, 0.1]}, {"molecules_per_nm²": 3.72, "area_per_molecule_Å²": 26.8, "molecules_in_the_cell": 2, "k_points": "4×8", "energy_of_the_equation_per_molecule_eV": {"rev-vdW-DF2": -3.73, "r²SCAN+rVV10": -4.05, "optB88-vdW": -4.02, "BEEF-vdW": -3.31}, "energy_per_area_in_rev-vdW-DF2_eV_per_nm²": -13.9, "change_of_work_function_eV": {"rev-vdW-DF2": -2.11, "r²SCAN+rVV10": -2.27, "optB88-vdW": -2.08, "BEEF-vdW": -2.04}, "work_function_of_the_clean_slab_eV": {"rev-vdW-DF2": 5.06, "r²SCAN+rVV10": 5.01, "optB88-vdW": 4.99, "BEEF-vdW": 5.01}, "tilt_of_each_tail_degrees": [52, 44], "thickness_Å": 12.5, "gauche_bonds_within_the_cell's_tails": 0, "each_molecule's_bonds_to_the_face_Å": ["S–Ta 2.42, S–Ta 2.43, S–Ta 2.75, S–Ta 2.75", "S–Ta 2.42, S–Ta 2.43, S–Ta 2.76, S–Ta 2.76"], "packings_relaxed_with_the_potential": 78, "DFT's_other_packings_above_it_eV_per_molecule": [0.03, 0.09]}], "between_the_densities": {"molecules_per_nm²_with_the_lowest_energy_per_molecule": {"rev-vdW-DF2": 3.72, "r²SCAN+rVV10": 3.72, "optB88-vdW": 3.72, "BEEF-vdW": 4.35}, "one_density_is_within_0.05_eV_of_the_lowest_in_every_method": true, "energy_of_each_added_molecule_eV": {"from 3.72 to 4.35 per nm²": {"rev-vdW-DF2": -3.4, "r²SCAN+rVV10": -3.5, "optB88-vdW": -3.7, "BEEF-vdW": -3.4}, "from 4.35 to 5.21 per nm²": {"rev-vdW-DF2": -2.8, "r²SCAN+rVV10": -2.9, "optB88-vdW": -3.3, "BEEF-vdW": -1.3}}, "note": "An added molecule's energy is a small difference between two layers, which magnifies their errors several times."}, "structure_of_one_layer": {"molecules_per_nm²": 4.35, "cell_Å": [[4.754, 2.689, 0.0], [-3.803, 2.689, 0.0], [0.0, 0.0, 42.0]], "atoms_Å": ["Ta 0.95 1.34 1.00 held", "Ta 1.90 2.69 3.33 held", "Ta -1.92 1.31 5.63", "Ta -1.02 2.59 7.91", "Ta 0.00 4.03 1.00 held", "Ta 0.00 0.00 3.33 held", "Ta 0.98 1.38 5.63", "Ta 1.90 2.69 8.08", "Ta -1.90 1.34 1.00 held", "Ta -0.95 2.69 3.33 held", "Ta 0.00 4.03 5.68", "Ta 0.07 0.09 7.90", "S -0.05 4.07 9.56", "C 0.15 4.02 11.41", "C 0.56 5.37 11.97", "C 0.95 5.28 13.44", "C 1.39 6.62 14.04", "C 1.85 6.51 15.49", "C 2.29 7.84 16.10", "C 2.79 7.72 17.54", "C 3.22 9.04 18.16", "C 3.72 8.91 19.59", "C 4.16 10.23 20.22", "C 4.65 10.09 21.66", "C 5.09 11.43 22.27", "H 0.92 3.25 11.58", "H -0.81 3.65 11.81", "H -0.27 6.10 11.83", "H 1.41 5.76 11.37", "H 0.11 4.87 14.04", "H 1.78 4.55 13.55", "H 2.21 7.04 13.42", "H 0.56 7.35 13.97", "H 1.04 6.07 16.10", "H 2.69 5.78 15.55", "H 1.45 8.56 16.06", "H 3.09 8.28 15.47", "H 3.63 7.00 17.58", "H 1.99 7.26 18.16", "H 4.02 9.50 17.53", "H 2.37 9.76 18.13", "H 4.57 8.19 19.62", "H 2.93 8.45 20.22", "H 3.32 10.95 20.19", "H 4.96 10.69 19.60", "H 5.49 9.37 21.69", "H 3.85 9.65 22.28", "H 4.26 12.15 22.30", "H 5.90 11.88 21.68", "H 5.46 11.30 23.30"]}, "run_times": ["rev-vdW-DF2 relaxation of a molecule in VASP, with the learned potential PET-MAD-S choosing the steps, 2 runs (39 atoms): 254 to 431 s each on 32 vCPUs (AMD EPYC).", "single points of a molecule in VASP, in rev-vdW-DF2, optB88-vdW, BEEF-vdW (39 atoms): 370 s on 32 vCPUs (AMD EPYC).", "single points of a molecule in VASP, in r²SCAN+rVV10 (39 atoms): 375 s on 32 vCPUs (AMD EPYC).", "rev-vdW-DF2 relaxation of a molecule in VASP, with the learned potential PET-MAD-S choosing the steps (2 atoms): 160 s on 8 vCPUs (AMD EPYC).", "single points of a molecule in VASP, in rev-vdW-DF2, optB88-vdW, BEEF-vdW (2 atoms): 206 s on 8 vCPUs (AMD EPYC).", "single points of a molecule in VASP, in r²SCAN+rVV10 (2 atoms): 183 s on 8 vCPUs (AMD EPYC).", "search over packings with the learned potential PET-MAD-S and D3, 2 runs (96 to 104 atoms): 462 to 589 s each on 32 vCPUs (AMD EPYC).", "rev-vdW-DF2 relaxation in VASP, with the learned potential PET-MAD-S choosing the steps, 6 runs (96 to 104 atoms): 1,610 to 5,015 s each on 32 vCPUs (AMD EPYC).", "rev-vdW-DF2 relaxation in VASP, with the learned potential PET-MAD-S choosing the steps, 11 runs (12 to 50 atoms): 560 to 4,551 s each on 16 vCPUs (AMD EPYC, Intel Xeon).", "single points in VASP, in rev-vdW-DF2, optB88-vdW, BEEF-vdW, 3 runs (96 to 104 atoms): 2,591 to 3,832 s each on 32 vCPUs (AMD EPYC, Intel Xeon).", "single points in VASP, in r²SCAN+rVV10, 6 runs (12 to 104 atoms): 2,432 to 7,841 s each on 32 vCPUs (AMD EPYC).", "single points in VASP, in rev-vdW-DF2, with spin, 2 runs (96 to 104 atoms): 861 to 1,349 s each on 32 vCPUs (AMD EPYC).", "single points in VASP, in rev-vdW-DF2, optB88-vdW, BEEF-vdW, 5 runs (12 to 50 atoms): 1,603 to 4,325 s each on 16 vCPUs (AMD EPYC, Intel Xeon).", "search over packings with the learned potential PET-MAD-S and D3 (50 atoms): 151 s on 16 vCPUs (Intel Xeon).", "single points in VASP, in rev-vdW-DF2, with spin (50 atoms): 1,023 s on 16 vCPUs (AMD EPYC)."]}